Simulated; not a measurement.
{"material": "P6₃/mmc Ti₃AlC₂(0001) on C2/c Nb₂O₅(100)", "family": "metals on semiconductors and insulators", "design": {"substrate": "Nb2O5", "film": "Ti3AlC2", "fit": 1}, "method": "One abrupt interface between two stoichiometric slabs in vacuum, at 0 K, with the film strained to the substrate. Indices are on the axes of each space group's standard setting. Each crystal was relaxed beforehand in r²SCAN+rVV10 in VASP. The learned potential PET-MAD ranked its faces and endings, and with D3 chose the arrangement, and but for magnetic metals and some other magnets set the film's thinning and inner displacements and each slab's far face, which DFT holds as they are. r²SCAN+rVV10 in our DFT code (PAW, 480 eV, dipole correction) relaxed up to 6 Å on each side of the interface, and the same atoms of each slab alone, for up to three pairs of endings. The values are those of the pair with the highest work of separation less the cost of its two cuts, which is the potential's less what the bare slabs gain in DFT. Band edges are those of the unstrained bulk crystals in HSE06, plus any spin–orbit shift from r²SCAN in VASP, lined up by the atoms' potentials in each slab's middle, and followed to the interface along any field there.", "check_against_measurements": {"summary": "The barriers were compared with published measurements on 249 pairs, whatever face was measured and with a pair's two barriers related by its measured gap, and were 0.45 eV off for electrons and 0.53 for holes (root mean square), with the largest misses on wide gaps. Their differences between two substrates under one metal beat predicting none, though for electrons only narrowly without the gaps of over 5 eV, but those between two metals on one substrate didn't: they were 0.44 eV off against 0.38, though 70% of those measured at 0.2 eV or more had the right sign. The works were compared with those of 62 pairs, mostly from liquid drops on ceramics or glass and then raised by 28% (the median by which the solid metals' calculated surface energies exceed their liquids' measured surface tensions), and were 0.76 J/m² too high on average, most of all on nitrides, SiC and diamond, and their differences were worse than predicting none (1.04 against 0.54 J/m²). The dipole is unchecked. Where two metals' barriers were calculated to differ by 0.65 eV or more, the measured difference was typically a third of that, so a ranking of metals is the calculation's, and may not hold in real contacts. The 25 electron barriers that were calculated at 0.6 eV or less, with 1.5 eV or more for holes, were 0.5 eV too low on average. About a fifth of the library was added after this comparison: most of its magnets, ordered alloys and semimetals, every crystal of over 24 atoms, and those with Pr, Nd or a noble gas. Eleven electron barriers with those metals, seven of them Cr's, were then 0.77 eV off, or 0.43 without Cr on BN, which was 2.2 eV too low. Three more were stopped unfinished.", "properties": {"electron barrier": {"bar": "missed, with an error in a change of substrate of 0.63 eV, against a bar of 0.40 and 1.31 for predicting no change", "least_change_taken_as_resolved": "0.65 eV"}, "hole barrier": {"bar": "missed, with an error in a change of substrate of 0.80 eV, against a bar of 0.40 and 1.71 for predicting no change", "least_change_taken_as_resolved": "0.8 eV"}}, "failed": {"a barrier's change between two metals on one substrate": "an error of 0.44 eV, against a bar of 0.40 and 0.38 for predicting no change", "work of separation": "an error in a change of 1.04 J/m², against a bar of 0.45 and 0.54 for predicting no change"}}, "known_limit": "Against measurements of liquid metals on crystals with a gap, this method's works of separation did worse than predicting no change. They are those of ideal, clean faces, and can be many times the measured ones, above all on diamond, SiC and nitrides. Our DFT code often warns that a k-mesh, which is shifted off Γ, lacks the crystal's symmetry. For 107 bulk crystals with that warning, the HSE06 gaps were within 0.1 eV of VASP's. Its effect on the slabs is untested.", "warnings": ["Nothing tests how far the two crystals would react in time, or whether this interface could be grown. Other faces, endings or oxygen contents can give very different values."], "caution": "Some of these results are doubtful; see the notes after them.", "substrate": {"formula": "Nb2O5", "space_group": "C2/c", "lattice_lengths_A": [12.77, 4.868, 5.545], "face": "(100)", "cells_in_the_ending": 1, "outer_planes_before_relaxing": "O₂, Nb₂ at 0.8 Å, O₂ at 1.2 Å, O₂ at 2.5 Å", "on_the_relaxed_bare_face": "each element's outermost atom lies at a depth of 0.0 Å for O and 0.8 Å for Nb", "hse06_gap_eV": 4.11, "r2scan_rvv10_gap_without_spin_orbit_coupling_eV": 3.09, "spin_orbit_coupling_included": true, "bare_ionisation_energy_eV": 8.77, "bare_electron_affinity_eV": 4.66}, "film": {"formula": "Ti3AlC2", "space_group": "P6_3/mmc", "lattice_lengths_A": [3.067, 3.067, 18.604], "face": "(0001)", "cells_in_the_ending": 1, "outer_planes_before_relaxing": "Ti, C at 1.1 Å, Ti at 2.4 Å", "on_the_relaxed_bare_face": "each element's outermost atom lies at a depth of 0.0 Å for Ti, 1.0 Å for C and 7.0 Å for Al", "note": "The lattice lengths are the unstrained crystal's, and the bare levels the strained film's.", "bare_work_function_eV": 4.8}, "fit": "10 cells of Ti₃AlC₂(0001) on 3 of Nb₂O₅(100), with [1-100] along [001], in 81.0 Å² and 246 atoms; the film is strained by +4.4% and −4.8% in the plane and +0.5% along its normal", "values": {"electron_barrier_eV": 0.35, "hole_barrier_eV": 3.76, "work_of_separation_J_per_m2": 4.5, "shortest_distance_across_A": 1.95, "interface_dipole_eV": -0.21}, "standard_errors": {"electron_barrier_eV": 0.2, "hole_barrier_eV": 0.2, "interface_dipole_eV": 0.2}, "definitions": {"electron_barrier_eV": "The substrate's conduction edge less the Fermi level.", "hole_barrier_eV": "The Fermi level less the substrate's valence edge.", "work_of_separation_J_per_m2": "The energy to part the interface into two relaxed slabs, with the film still strained.", "shortest_distance_across_A": "The shortest distance between an atom of the substrate and one of the film.", "interface_dipole_eV": "How far joining raises the film's levels against the substrate's, from where a common vacuum level puts them.", "standard_errors": "Rough allowances for tied endings, a field in a slab, charge in r²SCAN's bands or a semimetal's gap on the k-mesh. They aren't statistical, and leave out the method's own error."}, "search": ["the learned potential PET-MAD, with D3's dispersion, relaxed 32 placings of 2 pairs of endings, and has a work of separation of 4.96 J/m² for this one", "Nb₂O₅ ends, before relaxing and in one cell of its face, in O₂, Nb₂ at 0.8 Å, O₂ at 1.2 Å, O₂ at 2.5 Å", "Ti₃AlC₂ ends, before relaxing and in one cell of its face, in Ti, C at 1.1 Å, Ti at 2.4 Å"], "other_endings": [], "bonding": "shortest distance across 1.95 Å (Ti–O, the film's atom first); contacts within 1.17 times their covalent radii and 0.7 Å of both atoms' shortest: Ti–O 32.1 per nm² at 1.95–2.63 Å", "structure": {"cell_A": [[0.0, 5.545, 0.0], [-14.604, 0.0, 0.0], [0.0, 0.0, 48.0]], "symbols": "O O Nb Nb O O O O O O Nb Nb O O O O Nb Nb O O O O O O Nb Nb O O O O Nb Nb O O O O O O Nb Nb O O O O Nb Nb O O O O O O Nb Nb O O O O Nb Nb O O O O O O Nb Nb O O O O Nb Nb O O O O O O Nb Nb O O O O Nb Nb O O O O O O Nb Nb O O O O Nb Nb O O O O O O Nb Nb O O O O Nb Nb O O O O O O Nb Nb O O Al Ti C Ti C Ti Al Ti C Ti C Ti Al Ti C Ti C Ti Al Ti C Ti C Ti Al Ti C Ti C Ti Al Ti C Ti C Ti Al Ti C Ti C Ti Al Ti C Ti C Ti Al Ti C Ti C Ti Al Ti C Ti C Ti Al Ti C Ti C Ti Al Ti C Ti C Ti Al Ti C Ti C Ti Al Ti C Ti C Ti Al Ti C Ti C Ti Al Ti C Ti C Ti Al Ti C Ti C Ti Al Ti C Ti C Ti Al Ti C Ti C Ti Al Ti C Ti C Ti", "substrate_atoms": 126, "positions_from_the_learned_potential_A": [[-9.59, 5.12, 6.63], [-5.01, 2.35, 6.63], [-8.66, 3.54, 7.43], [-5.95, 0.77, 7.43], [-7.41, 2.12, 7.41], [-7.2, 4.9, 7.41], [-5.38, 0.87, 9.22], [-9.22, 3.64, 9.22], [-7.02, 2.78, 10.56], [-7.58, 0.01, 10.56], [-6.05, 1.32, 10.96], [-8.55, 4.09, 10.96], [-5.22, 4.97, 11.76], [-9.38, 2.2, 11.76], [-6.95, 1.14, 12.86], [-7.65, 3.91, 12.86], [-6.13, 4.81, 13.67], [-8.48, 2.03, 13.67], [-5.14, 3.34, 14.05], [-9.46, 0.57, 14.05], [-7.79, 2.5, 15.39], [-6.82, 5.27, 15.39], [-9.46, 4.43, 16.73], [-5.14, 1.66, 16.73], [-8.48, 2.97, 17.11], [-6.13, 0.19, 17.11], [-7.65, 1.09, 17.93], [-6.95, 3.86, 17.93], [-9.44, 2.81, 19.02], [-5.26, 5.47, 19.03], [-8.57, 1.07, 19.77], [-6.08, 3.78, 19.88], [-7.45, 5.27, 20.49], [-7.43, 2.54, 20.71], [-4.84, 3.79, 21.52], [-9.54, 1.11, 21.47], [-7.43, 1.08, 23.31], [-7.05, 3.71, 23.12], [-6.17, 5.23, 22.16], [-8.64, 2.68, 22.57], [-4.66, 2.27, 23.9], [-10.23, 1.91, 23.72], [-4.73, 5.12, 6.63], [-0.14, 2.35, 6.63], [-3.79, 3.54, 7.43], [-1.09, 0.77, 7.43], [-2.54, 2.12, 7.41], [-2.33, 4.9, 7.41], [-0.51, 0.87, 9.22], [-4.36, 3.64, 9.22], [-2.15, 2.78, 10.56], [-2.72, 0.01, 10.56], [-1.18, 1.32, 10.96], [-3.68, 4.09, 10.96], [-0.35, 4.97, 11.76], [-4.52, 2.2, 11.76], [-2.08, 1.14, 12.86], [-2.79, 3.91, 12.86], [-1.26, 4.81, 13.67], [-3.61, 2.03, 13.67], [-0.28, 3.34, 14.05], [-4.59, 0.57, 14.05], [-2.92, 2.5, 15.39], [-1.95, 5.27, 15.39], [-4.59, 4.43, 16.73], [-0.28, 1.66, 16.73], [-3.61, 2.97, 17.11], [-1.26, 0.19, 17.11], [-2.79, 1.09, 17.93], [-2.08, 3.86, 17.93], [-4.57, 2.74, 19.01], [-0.3, 5.51, 19.01], [-3.76, 1.05, 19.78], [-1.1, 3.82, 19.78], [-2.53, 5.29, 20.49], [-2.34, 2.52, 20.49], [-14.55, 3.81, 21.48], [-4.92, 1.03, 21.48], [-2.43, 1.08, 23.16], [-2.43, 3.85, 23.16], [-1.31, 5.18, 22.14], [-3.56, 2.4, 22.14], [-14.42, 2.5, 23.82], [-5.06, 5.27, 23.82], [-14.46, 5.12, 6.63], [-9.88, 2.35, 6.63], [-13.53, 3.54, 7.43], [-10.82, 0.77, 7.43], [-12.27, 2.12, 7.41], [-12.07, 4.9, 7.41], [-10.25, 0.87, 9.22], [-14.09, 3.64, 9.22], [-11.89, 2.78, 10.56], [-12.45, 0.01, 10.56], [-10.92, 1.32, 10.96], [-13.42, 4.09, 10.96], [-10.09, 4.97, 11.76], [-14.25, 2.2, 11.76], [-11.82, 1.14, 12.86], [-12.52, 3.91, 12.86], [-11.0, 4.81, 13.67], [-13.35, 2.03, 13.67], [-10.01, 3.34, 14.05], [-14.33, 0.57, 14.05], [-12.66, 2.5, 15.39], [-11.68, 5.27, 15.39], [-14.33, 4.43, 16.73], [-10.01, 1.66, 16.73], [-13.35, 2.97, 17.11], [-11.0, 0.19, 17.11], [-12.52, 1.09, 17.93], [-11.82, 3.86, 17.93], [-14.21, 2.7, 19.03], [-10.03, 0.04, 19.02], [-13.39, 1.01, 19.88], [-10.9, 3.85, 19.77], [-12.04, 5.32, 20.71], [-12.03, 2.5, 20.49], [-9.93, 3.89, 21.47], [-0.03, 1.02, 21.52], [-12.43, 0.94, 23.12], [-12.04, 3.85, 23.31], [-10.83, 5.46, 22.57], [-13.3, 2.46, 22.16], [-9.25, 4.68, 23.72], [-0.21, 5.04, 23.89], [-0.24, 4.85, 41.37], [-0.24, 1.09, 39.13], [-1.7, 0.16, 38.04], [-0.24, 4.78, 36.75], [-0.24, 1.09, 35.46], [-1.7, 0.15, 34.38], [-0.24, 4.75, 32.08], [-1.7, 0.15, 29.79], [-0.24, 1.1, 28.73], [-0.24, 4.8, 27.44], [-1.73, 0.17, 26.12], [-0.23, 1.07, 25.05], [-3.16, 4.85, 41.37], [-3.16, 1.09, 39.13], [-4.62, 0.16, 38.04], [-3.16, 4.78, 36.75], [-3.16, 1.09, 35.46], [-4.62, 0.15, 34.38], [-3.16, 4.75, 32.08], [-4.62, 0.15, 29.79], [-3.16, 1.1, 28.73], [-3.16, 4.79, 27.42], [-4.61, 0.24, 26.25], [-3.26, 1.15, 25.02], [-1.7, 2.08, 41.37], [-1.7, 3.87, 39.13], [-3.16, 2.93, 38.04], [-1.7, 2.01, 36.75], [-1.7, 3.86, 35.46], [-3.16, 2.92, 34.38], [-1.7, 1.97, 32.08], [-3.16, 2.92, 29.79], [-1.7, 3.87, 28.73], [-1.7, 2.02, 27.42], [-3.13, 2.94, 26.12], [-1.6, 3.91, 25.01], [-6.08, 4.85, 41.37], [-6.08, 1.09, 39.13], [-7.54, 0.16, 38.04], [-6.08, 4.78, 36.75], [-6.08, 1.09, 35.46], [-7.54, 0.15, 34.38], [-6.08, 4.75, 32.08], [-7.54, 0.15, 29.79], [-6.09, 1.1, 28.73], [-6.09, 4.79, 27.41], [-7.5, 0.13, 26.13], [-6.03, 1.12, 24.97], [-4.62, 2.08, 41.37], [-4.62, 3.87, 39.13], [-6.08, 2.93, 38.04], [-4.62, 2.01, 36.75], [-4.62, 3.86, 35.46], [-6.08, 2.92, 34.38], [-4.62, 1.97, 32.08], [-6.08, 2.92, 29.79], [-4.62, 3.87, 28.73], [-4.63, 2.03, 27.45], [-6.11, 2.97, 26.11], [-4.63, 3.84, 25.05], [-9.0, 4.85, 41.37], [-9.01, 1.09, 39.13], [-10.47, 0.16, 38.04], [-9.01, 4.78, 36.75], [-9.0, 1.09, 35.46], [-10.46, 0.15, 34.38], [-9.0, 4.75, 32.08], [-10.47, 0.15, 29.79], [-9.0, 1.08, 28.72], [-9.02, 4.77, 27.4], [-10.45, 0.13, 26.12], [-8.9, 0.99, 24.93], [-7.54, 2.08, 41.37], [-7.54, 3.87, 39.13], [-9.01, 2.93, 38.04], [-7.54, 2.01, 36.75], [-7.54, 3.86, 35.46], [-9.0, 2.92, 34.38], [-7.54, 1.97, 32.08], [-9.0, 2.92, 29.79], [-7.55, 3.86, 28.72], [-7.55, 1.99, 27.4], [-9.02, 2.9, 26.12], [-7.66, 3.88, 25.03], [-11.92, 4.85, 41.37], [-11.93, 1.09, 39.13], [-13.39, 0.16, 38.04], [-11.93, 4.78, 36.75], [-11.93, 1.09, 35.46], [-13.39, 0.15, 34.38], [-11.92, 4.75, 32.08], [-13.39, 0.15, 29.79], [-11.92, 1.09, 28.72], [-11.92, 4.76, 27.4], [-13.36, 0.19, 26.11], [-11.81, 1.1, 25.03], [-10.46, 2.08, 41.37], [-10.47, 3.87, 39.13], [-11.93, 2.93, 38.04], [-10.47, 2.01, 36.75], [-10.46, 3.86, 35.46], [-11.92, 2.92, 34.38], [-10.46, 1.97, 32.08], [-11.93, 2.92, 29.79], [-10.47, 3.86, 28.72], [-10.45, 2.0, 27.4], [-11.96, 2.9, 26.13], [-10.57, 3.76, 24.94], [-13.38, 2.08, 41.37], [-13.39, 3.87, 39.13], [-0.24, 2.93, 38.04], [-13.39, 2.01, 36.75], [-13.39, 3.86, 35.46], [-0.24, 2.92, 34.38], [-13.39, 1.97, 32.08], [-0.24, 2.92, 29.79], [-13.38, 3.87, 28.73], [-13.38, 2.02, 27.41], [-0.25, 3.01, 26.25], [-13.44, 3.9, 24.97]], "relaxed_positions_A": [[-9.59, 5.12, 6.63], [-5.01, 2.35, 6.63], [-8.66, 3.54, 7.43], [-5.95, 0.77, 7.43], [-7.41, 2.12, 7.41], [-7.2, 4.9, 7.41], [-5.38, 0.87, 9.22], [-9.22, 3.64, 9.22], [-7.02, 2.78, 10.56], [-7.58, 0.01, 10.56], [-6.05, 1.32, 10.96], [-8.55, 4.09, 10.96], [-5.22, 4.97, 11.76], [-9.38, 2.2, 11.76], [-6.95, 1.14, 12.86], [-7.65, 3.91, 12.86], [-6.13, 4.81, 13.67], [-8.48, 2.03, 13.67], [-5.14, 3.34, 14.05], [-9.46, 0.57, 14.05], [-7.79, 2.5, 15.39], [-6.82, 5.27, 15.39], [-9.46, 4.43, 16.73], [-5.14, 1.66, 16.73], [-8.48, 2.97, 17.11], [-6.13, 0.19, 17.11], [-7.65, 1.09, 17.93], [-6.95, 3.86, 17.93], [-9.43, 2.8, 18.99], [-5.25, 5.48, 19.02], [-8.58, 1.08, 19.8], [-6.08, 3.81, 19.88], [-7.49, 5.2, 20.38], [-7.39, 2.51, 20.65], [-4.86, 3.88, 21.51], [-9.55, 1.15, 21.46], [-7.45, 1.12, 23.32], [-7.08, 3.79, 23.06], [-6.19, 5.34, 22.18], [-8.64, 2.72, 22.61], [-4.66, 2.34, 23.91], [-10.2, 1.84, 23.72], [-4.73, 5.12, 6.63], [-0.14, 2.35, 6.63], [-3.79, 3.54, 7.43], [-1.09, 0.77, 7.43], [-2.54, 2.12, 7.41], [-2.33, 4.9, 7.41], [-0.51, 0.87, 9.22], [-4.36, 3.64, 9.22], [-2.15, 2.78, 10.56], [-2.72, 0.01, 10.56], [-1.18, 1.32, 10.96], [-3.68, 4.09, 10.96], [-0.35, 4.97, 11.76], [-4.52, 2.2, 11.76], [-2.08, 1.14, 12.86], [-2.79, 3.91, 12.86], [-1.26, 4.81, 13.67], [-3.61, 2.03, 13.67], [-0.28, 3.34, 14.05], [-4.59, 0.57, 14.05], [-2.92, 2.5, 15.39], [-1.95, 5.27, 15.39], [-4.59, 4.43, 16.73], [-0.28, 1.66, 16.73], [-3.61, 2.97, 17.11], [-1.26, 0.19, 17.11], [-2.79, 1.09, 17.93], [-2.08, 3.86, 17.93], [-4.54, 2.76, 19.01], [-0.33, 5.53, 19.01], [-3.75, 1.08, 19.77], [-1.12, 3.85, 19.77], [-2.53, 5.38, 20.56], [-2.34, 2.61, 20.56], [-14.48, 3.91, 21.39], [-5.0, 1.14, 21.39], [-2.48, 1.12, 23.11], [-2.39, 3.9, 23.11], [-1.27, 5.22, 22.15], [-3.59, 2.45, 22.15], [-14.4, 2.56, 23.8], [-5.08, 5.33, 23.8], [-14.46, 5.12, 6.63], [-9.88, 2.35, 6.63], [-13.53, 3.54, 7.43], [-10.82, 0.77, 7.43], [-12.27, 2.12, 7.41], [-12.07, 4.9, 7.41], [-10.25, 0.87, 9.22], [-14.09, 3.64, 9.22], [-11.89, 2.78, 10.56], [-12.45, 0.01, 10.56], [-10.92, 1.32, 10.96], [-13.42, 4.09, 10.96], [-10.09, 4.97, 11.76], [-14.25, 2.2, 11.76], [-11.82, 1.14, 12.86], [-12.52, 3.91, 12.86], [-11.0, 4.81, 13.67], [-13.35, 2.03, 13.67], [-10.01, 3.34, 14.05], [-14.33, 0.57, 14.05], [-12.66, 2.5, 15.39], [-11.68, 5.27, 15.39], [-14.33, 4.43, 16.73], [-10.01, 1.66, 16.73], [-13.35, 2.97, 17.11], [-11.0, 0.19, 17.11], [-12.52, 1.09, 17.93], [-11.82, 3.86, 17.93], [-14.22, 2.71, 19.02], [-10.04, 0.03, 18.99], [-13.39, 1.04, 19.88], [-10.89, 3.85, 19.8], [-12.09, 5.28, 20.65], [-11.98, 2.43, 20.38], [-9.92, 3.92, 21.46], [-0.01, 1.11, 21.51], [-12.4, 1.02, 23.06], [-12.02, 3.89, 23.32], [-10.84, 5.5, 22.61], [-13.28, 2.57, 22.18], [-9.28, 4.62, 23.72], [-0.21, 5.12, 23.91], [-0.24, 4.96, 41.4], [-0.24, 1.21, 39.16], [-1.7, 0.27, 38.07], [-0.24, 4.89, 36.78], [-0.24, 1.2, 35.49], [-1.7, 0.26, 34.41], [-0.24, 4.86, 32.12], [-1.7, 0.26, 29.82], [-0.25, 1.2, 28.74], [-0.24, 4.9, 27.47], [-1.72, 0.26, 26.13], [-0.2, 1.14, 25.08], [-3.16, 4.96, 41.4], [-3.16, 1.21, 39.16], [-4.62, 0.27, 38.07], [-3.16, 4.89, 36.78], [-3.16, 1.2, 35.49], [-4.62, 0.26, 34.41], [-3.16, 4.86, 32.12], [-4.62, 0.26, 29.82], [-3.16, 1.21, 28.75], [-3.17, 4.9, 27.43], [-4.61, 0.32, 26.24], [-3.26, 1.24, 25.04], [-1.7, 2.19, 41.4], [-1.7, 3.98, 39.16], [-3.16, 3.04, 38.07], [-1.7, 2.12, 36.78], [-1.7, 3.97, 35.49], [-3.16, 3.03, 34.41], [-1.7, 2.08, 32.12], [-3.16, 3.03, 29.82], [-1.71, 3.98, 28.75], [-1.7, 2.13, 27.43], [-3.15, 3.03, 26.13], [-1.61, 4.01, 25.04], [-6.08, 4.96, 41.4], [-6.09, 1.21, 39.16], [-7.55, 0.27, 38.07], [-6.09, 4.89, 36.78], [-6.08, 1.2, 35.49], [-7.54, 0.26, 34.41], [-6.08, 4.86, 32.12], [-7.55, 0.26, 29.82], [-6.09, 1.2, 28.74], [-6.08, 4.89, 27.44], [-7.51, 0.21, 26.15], [-6.04, 1.19, 25.02], [-4.62, 2.19, 41.4], [-4.62, 3.98, 39.16], [-6.09, 3.04, 38.07], [-4.62, 2.12, 36.78], [-4.62, 3.97, 35.49], [-6.08, 3.03, 34.41], [-4.62, 2.08, 32.12], [-6.08, 3.03, 29.82], [-4.62, 3.98, 28.74], [-4.63, 2.13, 27.47], [-6.11, 3.04, 26.13], [-4.66, 3.91, 25.08], [-9.0, 4.96, 41.4], [-9.01, 1.21, 39.16], [-10.47, 0.27, 38.07], [-9.01, 4.89, 36.78], [-9.01, 1.2, 35.49], [-10.47, 0.26, 34.41], [-9.01, 4.86, 32.12], [-10.47, 0.26, 29.82], [-9.0, 1.19, 28.74], [-9.01, 4.88, 27.45], [-10.44, 0.24, 26.17], [-8.9, 1.17, 25.05], [-7.54, 2.19, 41.4], [-7.55, 3.98, 39.16], [-9.01, 3.04, 38.07], [-7.55, 2.12, 36.78], [-7.54, 3.97, 35.49], [-9.01, 3.03, 34.41], [-7.54, 2.08, 32.12], [-9.01, 3.03, 29.82], [-7.55, 3.97, 28.75], [-7.55, 2.11, 27.45], [-9.03, 3.01, 26.17], [-7.67, 3.95, 25.05], [-11.92, 4.96, 41.4], [-11.93, 1.21, 39.16], [-13.39, 0.27, 38.07], [-11.93, 4.89, 36.78], [-11.93, 1.2, 35.49], [-13.39, 0.26, 34.41], [-11.93, 4.86, 32.12], [-13.39, 0.26, 29.82], [-11.93, 1.19, 28.75], [-11.92, 4.88, 27.45], [-13.36, 0.26, 26.13], [-11.81, 1.18, 25.05], [-10.46, 2.19, 41.4], [-10.47, 3.98, 39.16], [-11.93, 3.04, 38.07], [-10.47, 2.12, 36.78], [-10.47, 3.97, 35.49], [-11.93, 3.03, 34.41], [-10.47, 2.08, 32.12], [-11.93, 3.03, 29.82], [-10.47, 3.97, 28.74], [-10.46, 2.11, 27.45], [-11.96, 2.98, 26.15], [-10.57, 3.95, 25.05], [-13.38, 2.19, 41.4], [-13.39, 3.98, 39.16], [-0.24, 3.04, 38.07], [-13.39, 2.12, 36.78], [-13.39, 3.97, 35.49], [-0.24, 3.03, 34.41], [-13.39, 2.08, 32.12], [-0.24, 3.03, 29.82], [-13.38, 3.98, 28.74], [-13.39, 2.12, 27.44], [-0.25, 3.09, 26.24], [-13.43, 3.97, 25.02]], "largest_force_eV_per_A": 0.066}, "notes_on_the_results": {"warnings": ["Alone, the slab of Nb₂O₅ has states deep in its gap, as a face that isn't fully reconstructed does. Its bare levels, the dipole and the work may therefore be far from a real surface's, and so may the line-up where the crystals hardly bond.", "The Fermi level has reached r²SCAN's own conduction band, whose carriers hold it back, so the barriers are less sure. The edges are read just behind the relaxed atoms.", "The joined cell has rearranged, moving an atom of O in Nb₂O₅ by 2.1 Å, and another search could end elsewhere.", "The crystals have begun to react or mix, and the values include that. These atoms have lost at least half of their shortest bonds to their own crystal, and are bonded to the other: 4 O of Nb₂O₅ (from Nb to Ti)."]}, "run_times": ["structure search with the learned potential PET-MAD and D3 (246 atoms): 732 s on 16 vCPUs (AMD EPYC).", "r²SCAN+rVV10 potentials and edges of a bulk crystal in our DFT code (14 atoms): 8 s on 16 vCPUs (Intel Xeon).", "HSE06 band edges of a bulk crystal in our DFT code (14 atoms): 19 s on 16 vCPUs (Intel Xeon).", "r²SCAN+rVV10 relaxation of a slab in our DFT code, 3 runs (120 to 246 atoms): 216 to 3,185 s each on 16 vCPUs (AMD EPYC).", "r²SCAN+rVV10 single point of a slab in our DFT code (246 atoms): 285 s on 60 vCPUs (AMD EPYC).", "r²SCAN+rVV10 single point of a slab in our DFT code, 2 runs (120 to 126 atoms): 129 to 165 s each on 16 vCPUs (AMD EPYC)."]}